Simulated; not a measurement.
{"formula": "Bi3NbO7", "space_group": "P-1", "property": "quasiparticle band gap", "method": {"name": "G₀W₀ from r²SCAN, without phonons or spin–orbit coupling, but for the values that name the coupling", "program": "dft", "known_error": "In our tests on 47 oxides of early transition metals, G₀W₀ from r²SCAN was nearly always too wide: by 0.3 eV on average against ten band gaps, and by 1.2 against 37 edges of absorption. With Ti, V or Cr that is probably partly because our basis is incomplete."}, "notes": ["For the gap with spin–orbit coupling, each band edge is moved as the coupling moves it in r²SCAN.", "The DFT code gives the quasiparticle levels, and our own scripts extrapolate them in plane waves and k-points and interpolate them onto a denser mesh of k-points.", "Coordinates of k are in the reciprocal axes of the conventional cell."], "values": {"band_gap_eV": 3.65, "gap_type": "indirect", "valence_top_at": "zone-boundary point k = (0.5, 0.5, 0)", "conduction_bottom_at": "near k = (0.29, 0.09, −0.41)", "least_direct_gap_eV": 3.96, "least_direct_gap_at": "near k = (0.53, 0.39, 0.11)", "numerical_error_eV": 0.09, "quasiparticle_weight_at_valence_top": 0.76, "quasiparticle_weight_at_conduction_bottom": 0.79, "gap_between_the_same_states_in_r²SCAN_eV": 2.77, "gap_between_the_same_states_with_bare_exchange_eV": 11.1, "band_gap_with_spin_orbit_eV": 3.38, "least_direct_gap_with_spin_orbit_eV": 3.63}, "structure": {"cell": {"a": 6.657, "b": 6.966, "c": 7.64, "alpha": 73.15, "beta": 88.9, "gamma": 75.6}, "sites": [["Bi", "2i", 0.2599, 0.4884, 0.3805], ["Bi", "2i", 0.2657, 0.5389, 0.8719], ["Bi", "2i", 0.4841, 0.0148, 0.7569], ["Nb", "1a", 0, 0, 0], ["Nb", "1b", 0, 0, 0.5], ["O", "2i", 0.0924, 0.9295, 0.7684], ["O", "2i", 0.1036, 0.6978, 0.1264], ["O", "2i", 0.0972, 0.697, 0.5278], ["O", "2i", 0.2752, 0.0392, 0.4337], ["O", "2i", 0.2753, 0.0501, 0.0331], ["O", "2i", 0.4736, 0.3819, 0.689], ["O", "2i", 0.4725, 0.3343, 0.1292]], "relaxed_in": "r²SCAN", "starting_structure": "a guess, made by putting other elements into another crystal's structure, and relaxing or resizing it with learned potentials"}, "ground_state": {"method": "r²SCAN", "program": "dft", "energy_above_hull_meV_per_atom": 0, "band_gap_eV": 2.77, "band_gap_with_spin_orbit_eV": 2.51, "magnetic_order": "none"}, "notes_on_the_results": {"notes": ["On 18 k-points, with the screening and the empty bands cut off at 100 eV, G₀W₀'s gap is an unconverged 3.31 eV. Extrapolating the mesh, from 8 and 18 points, changes that by +0.01 eV. Extrapolating the basis, by runs with harder PAW files and cutoffs of up to 260 eV on a coarser mesh, and by a remainder that is fitted to higher cutoffs in small cells, changes it by +0.33 eV. An edge lies between the mesh's points, where the correction is interpolated. The numerical error is about ±0.09 eV, mostly from the basis."]}, "run_times": {"this_property": ["G₀W₀@r²SCAN quasiparticle energies with their ground state, 3 runs (22 atoms): from 16 s (8 k-points, 844 bands, 100 eV screening cutoff) to 50 s (2 k-points, 3,245 bands, 260 eV screening cutoff) on 16 vCPUs (AMD EPYC), summing to 1.8 min.", "G₀W₀@r²SCAN quasiparticle energies with their ground state, 3 runs (22 atoms, 2 k-points): from 18 s (844 bands, 100 eV screening cutoff) to 91 s (1,702 bands, 165 eV screening cutoff) on 4 vCPUs (AMD EPYC), summing to 2.6 min.", "r²SCAN single point with band energies (22 atoms, 36 k-points, bands at 10 k-points): 5 s on 16 vCPUs (AMD EPYC).", "r²SCAN single point with band energies (22 atoms, 36 k-points, bands at 3 k-points): 16 s on 4 vCPUs (AMD EPYC).", "r²SCAN+SOC single point with band energies (22 atoms, 36 k-points, with a search for the band edges over many further k-points): 57 s on 16 vCPUs (AMD EPYC).", "Together these used 56 vCPU-minutes."]}}